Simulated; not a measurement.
{"series": "Wet etching of SiF₃–OSiH₃ by F⁻", "what_changes": "the number of explicit waters", "about": "These values are gathered from the members' own records, and the series may have further members that aren't given here. A pair of members is compared in the methods that have both. The methods disagree on it if two put it in opposite orders, each by more than any stated margin, and it's otherwise too close to tell if one is within that margin. Signs are counted likewise. A percentage is null where the mean size is within the margin. Agreement between methods doesn't show that they're right.", "quantities": [{"quantity": "the free-energy barrier at 25 °C, in kJ/mol, as the largest rise from the separate reactants, their complex or an intermediate", "methods_and_checks": ["Each cluster is a free molecule, whose name gives the bond that breaks after a dash, or as atoms 1 and 2 of its SMILES, and one step's rate isn't a film's etch rate. The functionals' values are def2-TZVPD single points by PySCF 2.15.1, in SMD water unless another continuum is named, on B3LYP-D4's structures, which a learned potential proposed, and with B3LYP-D4's vibrations. Any CCSD(T) is Psi4 1.11's DLPNO, with MP2's correction to the basis limit and ωB97M-V's solvation. The separate reactants are the cluster alone, and the etchant with its waters, each at 1 mol/L but for water, which is pure. Every method's barrier is along the path whose top is the lowest found by ωB97M-V, though it may start from a minimum beside that path, and every method's highest free energy is on that same path, which needn't be the lowest by the other methods. These calculations missed their check against measurements. ωB97M-V's barriers are 13 kJ/mol (17%) off on average for molecules in water, and order 49 of 53 clearly different pairs rightly, but its differences are about as far off as the measured ones are large. Against films' etch rates it's 27 kJ/mol (30%) off for Si, Ge and their compounds, and 44 (54%) too low for metals' oxides. It orders only 24 of 35 clear pairs of films rightly, and wrongly makes nitride faster than silica in dilute HF, and Ge slower than Si in H₂O₂.", {"for": ["no further water molecules", "1 further water molecule"], "about": "The continuum alone hydrates a small ion too weakly, so with few waters the separate reactants lie too high, by tens of kJ/mol where there are none, and the levels above them are too low. The barrier can still be much higher, with so little water to carry a proton or hydrate the group that leaves."}], "members": [{"member": "no further water molecules", "note": "Associative. Its record lists a doubt.", "ωB97M-V": 147.7, "PBE0-D3(BJ)": 145.3, "r²SCAN-D4": 142.6, "LC-ωPBE-D3(BJ)": 154.6, "CCSD(T)": 142.3, "ωB97M-V in C-PCM": 166.8}, {"member": "1 further water molecule", "note": "Associative.", "ωB97M-V": 74.7, "PBE0-D3(BJ)": 73.2, "r²SCAN-D4": 67.0, "LC-ωPBE-D3(BJ)": 72.7, "CCSD(T)": 84.4, "ωB97M-V in C-PCM": 73.5}, {"member": "2 further water molecules", "note": "Associative.", "ωB97M-V": 48.9, "PBE0-D3(BJ)": 46.6, "r²SCAN-D4": 36.9, "LC-ωPBE-D3(BJ)": 43.8, "CCSD(T)": 62.2, "ωB97M-V in C-PCM": 48.6}, {"member": "3 further water molecules", "note": "Associative.", "ωB97M-V": 39.6, "PBE0-D3(BJ)": 36.9, "r²SCAN-D4": 26.5, "LC-ωPBE-D3(BJ)": 34.5, "CCSD(T)": 56.2, "ωB97M-V in C-PCM": 42.7}, {"member": "4 further water molecules", "note": "Associative. Its record lists a doubt.", "ωB97M-V": 41.4, "PBE0-D3(BJ)": 43.9, "r²SCAN-D4": 36.5, "LC-ωPBE-D3(BJ)": 46.7, "CCSD(T)": 46.4, "ωB97M-V in C-PCM": 42.5}, {"member": "6 further water molecules", "note": "Associative. Its record lists a doubt.", "ωB97M-V": 34.2, "PBE0-D3(BJ)": 35.5, "r²SCAN-D4": 30.1, "LC-ωPBE-D3(BJ)": 38.6, "ωB97M-V in C-PCM": 36.2}], "agreement": {"margin": 4.0, "all methods": {"on_each_member's_sign": {"agree": 6, "disagree": 0}, "on_each_pair's_order": {"agree": 12, "disagree": 2, "too_close_to_tell": 1}}, "PBE0-D3(BJ) against ωB97M-V": {"on_each_member's_sign": {"agree": 6, "disagree": 0}, "on_each_pair's_order": {"agree": 12, "disagree": 0, "too_close_to_tell": 3}, "mean_difference": -0.85, "mean_absolute_difference_as_percent_of_the_mean_size": 3.3, "mean_absolute_difference_in_changes_between_members_as_percent_of_their_mean_size": 5.6}, "r²SCAN-D4 against ωB97M-V": {"on_each_member's_sign": {"agree": 6, "disagree": 0}, "on_each_pair's_order": {"agree": 12, "disagree": 0, "too_close_to_tell": 3}, "mean_difference": -7.82, "mean_absolute_difference_as_percent_of_the_mean_size": 12.1, "mean_absolute_difference_in_changes_between_members_as_percent_of_their_mean_size": 10.1}, "LC-ωPBE-D3(BJ) against ωB97M-V": {"on_each_member's_sign": {"agree": 6, "disagree": 0}, "on_each_pair's_order": {"agree": 12, "disagree": 1, "too_close_to_tell": 2}, "mean_difference": 0.733, "mean_absolute_difference_as_percent_of_the_mean_size": 7.5, "mean_absolute_difference_in_changes_between_members_as_percent_of_their_mean_size": 14.3}, "ωB97M-V in C-PCM against ωB97M-V": {"on_each_member's_sign": {"agree": 6, "disagree": 0}, "on_each_pair's_order": {"agree": 14, "disagree": 0, "too_close_to_tell": 1}, "mean_difference": 3.97, "mean_absolute_difference_as_percent_of_the_mean_size": 6.9, "mean_absolute_difference_in_changes_between_members_as_percent_of_their_mean_size": 16.6}, "CCSD(T) against ωB97M-V": {"on_each_member's_sign": {"agree": 5, "disagree": 0}, "on_each_pair's_order": {"agree": 9, "disagree": 0, "too_close_to_tell": 1}, "mean_difference": 7.84, "mean_absolute_difference_as_percent_of_the_mean_size": 14.2, "mean_absolute_difference_in_changes_between_members_as_percent_of_their_mean_size": 21.0}}}, {"quantity": "the path's highest free energy above the separate reactants at 25 °C, in kJ/mol", "methods_and_checks": ["Each cluster is a free molecule, whose name gives the bond that breaks after a dash, or as atoms 1 and 2 of its SMILES, and one step's rate isn't a film's etch rate. The functionals' values are def2-TZVPD single points by PySCF 2.15.1, in SMD water unless another continuum is named, on B3LYP-D4's structures, which a learned potential proposed, and with B3LYP-D4's vibrations. Any CCSD(T) is Psi4 1.11's DLPNO, with MP2's correction to the basis limit and ωB97M-V's solvation. The separate reactants are the cluster alone, and the etchant with its waters, each at 1 mol/L but for water, which is pure. Every method's barrier is along the path whose top is the lowest found by ωB97M-V, though it may start from a minimum beside that path, and every method's highest free energy is on that same path, which needn't be the lowest by the other methods. These calculations missed their check against measurements. ωB97M-V's barriers are 13 kJ/mol (17%) off on average for molecules in water, and order 49 of 53 clearly different pairs rightly, but its differences are about as far off as the measured ones are large. Against films' etch rates it's 27 kJ/mol (30%) off for Si, Ge and their compounds, and 44 (54%) too low for metals' oxides. It orders only 24 of 35 clear pairs of films rightly, and wrongly makes nitride faster than silica in dilute HF, and Ge slower than Si in H₂O₂.", {"for": ["no further water molecules", "1 further water molecule"], "about": "The continuum alone hydrates a small ion too weakly, so with few waters the separate reactants lie too high, by tens of kJ/mol where there are none, and the levels above them are too low. The barrier can still be much higher, with so little water to carry a proton or hydrate the group that leaves."}], "members": [{"member": "no further water molecules", "ωB97M-V": 33.1, "PBE0-D3(BJ)": 34.8, "r²SCAN-D4": 21.7, "LC-ωPBE-D3(BJ)": 46.6, "CCSD(T)": 28.0, "ωB97M-V in C-PCM": 53.4}, {"member": "1 further water molecule", "ωB97M-V": 26.6, "PBE0-D3(BJ)": 29.5, "r²SCAN-D4": 24.9, "LC-ωPBE-D3(BJ)": 30.4, "CCSD(T)": 29.2, "ωB97M-V in C-PCM": 29.2}, {"member": "2 further water molecules", "ωB97M-V": 24.2, "PBE0-D3(BJ)": 28.2, "r²SCAN-D4": 21.3, "LC-ωPBE-D3(BJ)": 29.5, "CCSD(T)": 27.3, "ωB97M-V in C-PCM": 28.9}, {"member": "3 further water molecules", "ωB97M-V": 27.0, "PBE0-D3(BJ)": 30.9, "r²SCAN-D4": 24.1, "LC-ωPBE-D3(BJ)": 31.2, "CCSD(T)": 30.1, "ωB97M-V in C-PCM": 32.9}, {"member": "4 further water molecules", "ωB97M-V": 41.4, "PBE0-D3(BJ)": 43.9, "r²SCAN-D4": 36.5, "LC-ωPBE-D3(BJ)": 46.7, "CCSD(T)": 46.4, "ωB97M-V in C-PCM": 42.5}, {"member": "6 further water molecules", "ωB97M-V": 34.2, "PBE0-D3(BJ)": 35.5, "r²SCAN-D4": 29.3, "LC-ωPBE-D3(BJ)": 38.6, "ωB97M-V in C-PCM": 36.2}], "agreement": {"margin": 4.0, "all methods": {"on_each_member's_sign": {"agree": 6, "disagree": 0}, "on_each_pair's_order": {"agree": 6, "disagree": 2, "too_close_to_tell": 7}}, "PBE0-D3(BJ) against ωB97M-V": {"on_each_member's_sign": {"agree": 6, "disagree": 0}, "on_each_pair's_order": {"agree": 10, "disagree": 0, "too_close_to_tell": 5}, "mean_difference": 2.72, "mean_absolute_difference_as_percent_of_the_mean_size": 8.7, "mean_absolute_difference_in_changes_between_members_as_percent_of_their_mean_size": 17.8}, "r²SCAN-D4 against ωB97M-V": {"on_each_member's_sign": {"agree": 6, "disagree": 0}, "on_each_pair's_order": {"agree": 8, "disagree": 0, "too_close_to_tell": 7}, "mean_difference": -4.78, "mean_absolute_difference_as_percent_of_the_mean_size": 15.4, "mean_absolute_difference_in_changes_between_members_as_percent_of_their_mean_size": 49.2}, "LC-ωPBE-D3(BJ) against ωB97M-V": {"on_each_member's_sign": {"agree": 6, "disagree": 0}, "on_each_pair's_order": {"agree": 10, "disagree": 0, "too_close_to_tell": 5}, "mean_difference": 6.08, "mean_absolute_difference_as_percent_of_the_mean_size": 19.6, "mean_absolute_difference_in_changes_between_members_as_percent_of_their_mean_size": 45.9}, "ωB97M-V in C-PCM against ωB97M-V": {"on_each_member's_sign": {"agree": 6, "disagree": 0}, "on_each_pair's_order": {"agree": 9, "disagree": 1, "too_close_to_tell": 5}, "mean_difference": 6.1, "mean_absolute_difference_as_percent_of_the_mean_size": 19.6, "mean_absolute_difference_in_changes_between_members_as_percent_of_their_mean_size": 95.6}, "CCSD(T) against ωB97M-V": {"on_each_member's_sign": {"agree": 5, "disagree": 0}, "on_each_pair's_order": {"agree": 4, "disagree": 0, "too_close_to_tell": 6}, "mean_difference": 1.74, "mean_absolute_difference_as_percent_of_the_mean_size": 12.4, "mean_absolute_difference_in_changes_between_members_as_percent_of_their_mean_size": 50.6}}}]}